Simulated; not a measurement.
{"property": "segregation of a dopant, solute or vacancy to a planar fault", "host": "NiAl", "host_structure": "B2", "fault": "antiphase boundary on (1 1 2), with a shift of 1/2[1 1 -1]", "guest": "Co on a site of Al", "series": ["Guests on sites of Al at the antiphase boundary on (1 1 2), with a shift of 1/2[1 1 -1] in B2 NiAl"], "definition": "A segregation energy is that of the cell with the guest at a site, less that with it at the reference, 12.3 Å from the fault's middle. A negative one means that the fault binds the guest.", "method": "r²SCAN, with plane waves and PAW, in a fixed periodic cell of 168 sites, in which the faults lie 25 Å apart and the guest 8.1 Å from its images. The learned potential PET-MAD, which knows no charge, relaxed 15 starts, with the guest or its neighbours pushed off each site. r²SCAN relaxed every atom, from each ideal site, keeping each start's symmetry. The plane waves faded out smoothly about a cutoff of 510 eV, with Gaussian smearing of 0.2 eV, and energies are taken to zero width. It was relaxed on 3×3×1 k-points, and its energy is on 9×7×2. The DFT code's search for lower electronic states ran on each final structure, on the coarser mesh, and included magnetic ones. PBEsol and RPBE repeated the main sites as single points on r²SCAN's structures, at 390 and 390 eV. The structures were scaled by 0.999 for PBEsol and 1.018 for RPBE, which brings the pure host to that functional's own volume. There is no spin–orbit coupling, and no vibration or temperature. Neighbours are listed out to 3.03 Å, or to 1.22 times the nearest one's distance if that is more.", "known_errors": "These segregation energies haven't been checked against measurements. Wider or longer cells, or denser k-meshes, moved the energies of ten substitutional solutes in nonmagnetic elemental metals by 0.005 eV (5%) on average, and at most by 0.02. Larger cells weren't tried in compounds. A search with three times the starts and no symmetry changed one of 13 cases drawn at random, none of them an interstitial, by over 0.01 eV. That was Ni in TiN, by 0.06, which can leave its site in several directions. A metal's expansion is an estimate, corrected by the finer mesh's stress and a guessed stiffness, and can differ by 0.05 Å from its relaxed structure's.", "segregation_energy_on_the_site_nearest_the_fault's_middle_eV": {"r2SCAN": -0.592, "PBEsol": -0.597, "RPBE": -0.591}, "agreement": "The methods agree on the sign. They span 0.006, or 1% of their mean size.", "sites": [{"height_ang": -0.64, "segregation_energy_eV": {"r2SCAN": -0.592, "PBEsol": -0.597, "RPBE": -0.591}, "r2SCAN": {"without_the_guest": {"neighbours_ang": "2 Ni at 2.422, 1 Ni at 2.462, 1 Ni at 2.471, 1 Ni at 2.496, 1 Al at 2.655, 2 Al at 2.712, 2 Ni at 2.738, 1 Al at 2.740, 2 Al at 3.000", "bader_charge_e": 1.58}, "neighbours_ang": "2 Ni at 2.454, 1 Ni at 2.458, 1 Al at 2.472, 2 Al at 2.511, 1 Ni at 2.536, 1 Ni at 2.548, 1 Al at 2.805, 2 Ni at 2.857, 1 Ni at 2.958, 2 Al at 2.971", "move_off_the_site_ang": 0.16, "bader_charge_e": -0.51, "moment_muB": 1.73, "segregation_on_the_coarser_mesh_eV": -0.584}}, {"height_ang": -1.78, "segregation_energy_eV": {"r2SCAN": -0.195, "PBEsol": -0.181, "RPBE": -0.194}, "r2SCAN": {"without_the_guest": {"neighbours_ang": "1 Ni at 2.448, 3 Ni at 2.457, 2 Ni at 2.483, 1 Ni at 2.513, 1 Al at 2.655, 2 Al at 2.797, 1 Al at 2.883, 1 Ni at 2.982, 2 Al at 3.000", "bader_charge_e": 1.8}, "neighbours_ang": "2 Ni at 2.455, 1 Ni at 2.474, 1 Al at 2.482, 1 Ni at 2.494, 2 Ni at 2.502, 1 Ni at 2.511, 2 Al at 2.824, 1 Al at 2.887, 2 Al at 2.916, 1 Ni at 3.018", "move_off_the_site_ang": 0.1, "bader_charge_e": -0.09, "moment_muB": 1.9, "segregation_on_the_coarser_mesh_eV": -0.19}}, {"height_ang": -2.92, "segregation_energy_eV": {"r2SCAN": -0.045}, "r2SCAN": {"without_the_guest": {"neighbours_ang": "1 Ni at 2.468, 4 Ni at 2.478, 2 Ni at 2.495, 1 Ni at 2.602, 1 Al at 2.740, 2 Al at 2.797, 1 Al at 2.849, 2 Al at 2.888", "bader_charge_e": 1.93}, "neighbours_ang": "3 Ni at 2.477, 3 Ni at 2.492, 1 Ni at 2.507, 1 Ni at 2.599, 1 Al at 2.668, 2 Al at 2.755, 1 Al at 2.837, 2 Al at 2.896", "move_off_the_site_ang": 0.03, "bader_charge_e": 0.1, "moment_muB": 1.92, "segregation_on_the_coarser_mesh_eV": -0.042}}, {"height_ang": -11.12, "segregation_energy_eV": {"r2SCAN": 0.002}, "r2SCAN": {"without_the_guest": {"neighbours_ang": "8 Ni at 2.481, 6 Al at 2.863", "bader_charge_e": 1.94}, "neighbours_ang": "4 Ni at 2.478, 3 Ni at 2.484, 1 Ni at 2.488, 2 Al at 2.839, 4 Al at 2.848", "move_off_the_site_ang": 0.0, "bader_charge_e": 0.14, "moment_muB": 1.94, "segregation_on_the_coarser_mesh_eV": -0.003}}, {"height_ang": -12.29, "role": "the reference", "stands_at_eV": 0.0, "r2SCAN": {"without_the_guest": {"neighbours_ang": "8 Ni at 2.481, 6 Al at 2.863", "bader_charge_e": 1.94}, "neighbours_ang": "6 Ni at 2.480, 2 Ni at 2.487, 2 Al at 2.840, 4 Al at 2.848", "move_off_the_site_ang": 0.0, "bader_charge_e": 0.14, "moment_muB": 1.94}}], "relaxation_volume_at_the_reference_from_the_cell's_pressure_r2SCAN_ang3": -1.1, "clean_fault_r2SCAN": {"energy_mJ_per_m2": 826, "expansion_along_the_normal_ang": 0.14, "volume_for_each_site_ang3": 11.81}, "perfect_crystal_r2SCAN": {"space_group": "Pm-3m (221)", "unstrained_cell_to_which_the_indices_refer": {"a_ang": 2.864, "b_ang": 2.864, "c_ang": 2.864, "alpha": 90.0, "beta": 90.0, "gamma": 90.0}, "bulk_modulus_at_fixed_shape_and_sites_GPa": 176}, "structures_r2SCAN": {"about": "The atoms are those nearest the guest, in Å from it, with z along the fault's normal.", "cell_ang": [[8.1, 0.0, 0.0], [0.0, 9.921, 0.0], [-2.025, -2.5, 24.695]], "at_a_height_of_-0.64_ang": ["Co 0.000 0.000 0.000", "Ni 2.007 -0.683 -1.233", "Ni -2.008 -0.686 -1.234", "Ni 0.001 2.458 -0.007", "Al -0.001 -0.890 2.306", "Al 1.964 0.948 1.246", "Al -1.964 0.947 1.247", "Ni 0.001 0.898 -2.372", "Ni -0.002 -2.548 0.032", "Al 0.000 -1.570 -2.325", "Ni 2.098 -1.534 1.186", "Ni -2.099 -1.533 1.187", "Ni 0.000 1.640 2.461", "Al -2.008 1.798 -1.246", "Al 2.010 1.800 -1.246", "Al 2.017 -3.152 -1.237", "Al -2.017 -3.154 -1.238", "Al 4.050 -0.133 -0.081", "Ni 2.010 0.016 3.538", "Ni -2.011 0.016 3.539", "Al -2.028 0.085 -3.550", "Al 2.029 0.085 -3.550", "Al 0.000 3.370 -2.397", "Ni 0.000 -3.356 2.443", "Ni -2.048 3.474 1.173", "Ni 2.050 3.474 1.174"], "at_the_reference": ["Co 0.000 0.000 0.000", "Ni -2.025 0.824 1.169", "Ni 2.025 -0.824 -1.169", "Ni -2.025 -0.825 -1.170", "Ni 2.025 0.825 1.170", "Ni 0.000 0.833 -2.336", "Ni 0.000 -0.833 2.336", "Ni 0.000 2.487 -0.003", "Ni 0.000 -2.487 0.003", "Al 0.000 -1.638 -2.320", "Al 0.000 1.638 2.320", "Al -2.013 -1.646 1.161", "Al -2.013 1.646 -1.161", "Al 2.013 -1.646 1.161", "Al 2.013 1.646 -1.161", "Al 4.050 0.000 0.000", "Al -2.028 -0.007 3.507", "Al -2.029 0.007 -3.507", "Al 2.029 -0.007 3.507", "Al 2.028 0.007 -3.507", "Al -2.028 3.308 1.167", "Al 2.028 -3.308 -1.167", "Al -2.029 -3.309 -1.167", "Al 2.029 3.309 1.167", "Al 0.000 3.315 -2.339", "Al 0.000 -3.315 2.339"]}, "run_times": ["r²SCAN relaxation of the perfect crystal, in the DFT code (2 atoms): 16 s on 8 vCPUs (AMD EPYC).", "a search of a boundary's structures on the learned potential PET-MAD (42 atoms): 54 s on 16 vCPUs (AMD EPYC).", "r²SCAN relaxation of a fault, with single points of it and of the perfect crystal, in the DFT code (42 atoms): 952 s on 16 vCPUs (AMD EPYC).", "a search of a guest's sites and forms on the learned potential PET-MAD (168 atoms): 88 s on 16 vCPUs (AMD EPYC).", "r²SCAN runs of the wide cell without a guest, in the DFT code, 2 runs (168 atoms): 661 to 805 s each on 16 vCPUs (Intel Xeon 6975P-C).", "r²SCAN relaxation and single point of a guest at one site, in the DFT code (168 atoms): 5,005 s on 32 vCPUs (Intel Xeon).", "r²SCAN relaxation and single point of a guest at one site, in the DFT code, 4 runs (168 atoms): 90 to 183 s each on one H100.", "PBEsol search for the perfect crystal's volume, in the DFT code (2 atoms): 5 s on 8 vCPUs (AMD EPYC).", "PBEsol single points on r²SCAN's structures, in the DFT code, 3 runs (168 atoms): 33 to 42 s each on one H100.", "RPBE search for the perfect crystal's volume, in the DFT code (2 atoms): 7 s on 8 vCPUs (AMD EPYC).", "RPBE single points on r²SCAN's structures, in the DFT code, 3 runs (168 atoms): 40 to 50 s each on one H100."]}